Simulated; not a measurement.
{"formula": "Hf5S8", "space_group": "R-3m", "property": "phonon spectrum", "method": {"name": "harmonic phonons by finite displacements in r²SCAN", "program": "Our DFT code for the forces and phonopy 4.13 for the interpolation, with our own scripts for the force constants and sums", "known_error": "In our tests of r²SCAN, 11 of 136 crystals with a measured structure had an imaginary mode, and in 7 crystals whose lowest mode was at 20i to 73i cm⁻¹, VASP's lay within 9 cm⁻¹ of it."}, "notes": ["The force constants are from frozen waves at 4 distinct wavevectors, on a superlattice that is at least 14 Å across.", "The electrons are smeared by 0.15 eV, which weakens any anomaly that comes from the Fermi surface.", "The zone's boundary is listed only where a wave doubles the cell.", "In a metal an imaginary mode can depend on the functional: in our test on a compound without moments, one of about 70i cm⁻¹ in r²SCAN was a real 75 in PBEsol.", "The k-points can move a metal's low modes far: in our tests a denser mesh raised one by half in one metal, and made a large imaginary one real in another.", "The dispersion's lines are in the reciprocal axes of the conventional cell, and run from Γ up to the wave that doubles the primitive cell. A point with * is interpolated, which is least sure for the lowest branches, and can make a real mode imaginary.", "A negative frequency is an imaginary one.", "Wavevectors q are in the reciprocal axes of the conventional cell.", "The values leave out spin–orbit coupling."], "caution": "Some of these results are doubtful; see the notes after them.", "values": {"has_imaginary_modes": true, "most_imaginary_frequency_cm-1": -31, "most_imaginary_at": "q = (0, 1/2, 1)", "highest_frequency_cm-1": 398, "optical_frequencies_at_gamma_cm-1": [55, 65, 65, 79, 79, 79, 95, 95, 109, 109, 109, 128, 230, 230, 250, 251, 254, 254, 264, 264, 272, 272, 282, 288, 288, 290, 319, 319, 326, 330, 342, 342, 344, 344, 346, 398], "frequencies_at_zone_boundary_cm-1": {"q = (0, 1/2, 1)": [-31, 56, 62, 64, 65, 73, 78, 80, 80, 80, 90, 96, 96, 116, 121, 228, 247, 252, 256, 259, 263, 266, 269, 277, 277, 278, 283, 286, 297, 300, 302, 316, 318, 323, 333, 337, 345, 362, 379], "q = (0, 0, 3/2)": [45, 45, 69, 71, 77, 81, 81, 83, 83, 97, 97, 103, 103, 107, 128, 230, 230, 239, 252, 252, 264, 271, 271, 278, 278, 282, 282, 282, 298, 310, 310, 318, 329, 334, 334, 351, 351, 367, 367], "q = (1/2, 0, 1/2)": [56, 63, 71, 71, 76, 77, 78, 82, 83, 92, 95, 98, 101, 107, 116, 230, 252, 257, 258, 258, 261, 262, 267, 274, 274, 281, 288, 289, 293, 294, 307, 317, 323, 336, 339, 345, 353, 362, 367]}, "dispersion_cm-1": {"(ζ, 0, 0)": {"ζ = 0": [0, 0, 0, 55, 65, 65, 79, 79, 79, 95, 95, 109, 109, 109, 128, 230, 230, 250, 251, 254, 254, 264, 264, 272, 272, 282, 288, 288, 290, 319, 319, 326, 330, 342, 342, 344, 344, 346, 398], "ζ = 3/4*": [48, 53, 54, 66, 77, 77, 78, 79, 81, 93, 97, 99, 102, 112, 122, 230, 243, 245, 253, 254, 262, 265, 270, 272, 278, 280, 284, 289, 294, 306, 310, 317, 326, 331, 335, 347, 348, 360, 376], "ζ = 3/2": [-31, 56, 62, 64, 65, 73, 78, 80, 80, 80, 90, 96, 96, 116, 121, 228, 247, 252, 256, 259, 263, 266, 269, 277, 277, 278, 283, 286, 297, 300, 302, 316, 318, 323, 333, 337, 345, 362, 379]}, "(ζ, ζ, 0)": {"ζ = 0": [0, 0, 0, 55, 65, 65, 79, 79, 79, 95, 95, 109, 109, 109, 128, 230, 230, 250, 251, 254, 254, 264, 264, 272, 272, 282, 288, 288, 290, 319, 319, 326, 330, 342, 342, 344, 344, 346, 398], "ζ = 1/3*": [36, 61, 67, 68, 72, 75, 77, 78, 85, 88, 88, 96, 107, 107, 117, 241, 245, 254, 254, 258, 260, 264, 272, 272, 276, 285, 286, 288, 292, 294, 303, 317, 318, 328, 337, 339, 349, 366, 370], "ζ = 1/2": [-31, 56, 62, 64, 65, 73, 78, 80, 80, 80, 90, 96, 96, 116, 121, 228, 247, 252, 256, 259, 263, 266, 269, 277, 277, 278, 283, 286, 297, 300, 302, 316, 318, 323, 333, 337, 345, 362, 379]}, "(0, 0, ζ)": {"ζ = 0": [0, 0, 0, 55, 65, 65, 79, 79, 79, 95, 95, 109, 109, 109, 128, 230, 230, 250, 251, 254, 254, 264, 264, 272, 272, 282, 288, 288, 290, 319, 319, 326, 330, 342, 342, 344, 344, 346, 398], "ζ = 3/4*": [33, 33, 50, 62, 72, 72, 78, 80, 80, 96, 96, 106, 106, 108, 127, 230, 230, 242, 253, 253, 260, 266, 266, 276, 276, 282, 285, 285, 293, 315, 315, 322, 330, 337, 337, 349, 349, 351, 388], "ζ = 3/2": [45, 45, 69, 71, 77, 81, 81, 83, 83, 97, 97, 103, 103, 107, 128, 230, 230, 239, 252, 252, 264, 271, 271, 278, 278, 282, 282, 282, 298, 310, 310, 318, 329, 334, 334, 351, 351, 367, 367]}}, "density_of_states": {"bin_width_cm-1": 20, "percent_of_modes": [0, 1, 5, 14, 10, 7, 1, 0, 0, 0, 0, 3, 10, 12, 11, 7, 8, 6, 3, 1], "percent_imaginary": 0.1}, "mean_frequency_cm-1": null, "zero_point_energy_meV_per_atom": null, "vibrational_entropy_J_per_K_mol_atoms": null, "isochoric_heat_capacity_J_per_K_mol_atoms": null}, "structure": {"cell": {"a": 7.187, "c": 17.764}, "sites": [["Hf", "3a", 0, 0, 0], ["Hf", "3b", 0, 0, 0.5], ["Hf", "9d", 0.5, 0, 0.5], ["S", "6c", 0, 0, 0.2479], ["S", "18h", 0.1647, 0.8353, 0.5855]], "relaxed_in": "r²SCAN", "starting_structure": "a guess, made by putting other elements into another crystal's structure, and relaxing or resizing it with learned potentials"}, "ground_state": {"method": "r²SCAN", "program": "our DFT code", "energy_above_hull_meV_per_atom": 0, "magnetic_order": "none"}, "notes_on_the_results": {"notes": ["The imaginary modes weren't calculated again with more k-points, although too few can make one where the bands are steep.", "There are imaginary modes at 1 of the 4 wavevectors that were calculated. The lowest calculated mode is 31i cm⁻¹ at q = (0, 1/2, 1). It has 97% of its kinetic energy on Hf. Hf moves furthest. So the crystal, as calculated, would distort at 0 K, unless zero-point motion prevents it. Heat can make such a structure stable, which harmonic phonons can't show.", "The sums over the modes don't count as values, since they need every mode to be real. With every imaginary mode, which is 0.1% of all, taken as a real one of the same size, the sums over the zone give a mean frequency of 213 cm⁻¹, a zero-point energy of 39.5 meV per atom, and at 298 K an entropy of 30.5 and a heat capacity of 22.4 J/(K·mol of atoms). The lowest gap in the spectrum runs from 128 to 228 cm⁻¹.", "The remaining notes are on the crystal's structure and ground state.", "Learned potentials relaxed some other structures of this formula and put them higher, and DFT didn't calculate them, so one may still be lower."]}, "run_times": {"this_property": ["Our DFT code, r²SCAN single point, 46 runs: from 12 s (13 atoms, 8×8×8 k-mesh) to 5.1 min (26 atoms, 256 k-points) on 16 vCPUs, summing to 91 min.", "phonopy, phonon spectrum and thermal properties from given force constants (13 atoms): 1 s on 4 vCPUs (AMD EPYC).", "phonopy, phonon density of states from given force constants (13 atoms): 1 s on 4 vCPUs (AMD EPYC).", "phonopy, phonon dispersion from given force constants (13 atoms): 1 s on 4 vCPUs (AMD EPYC).", "Together these used 24 vCPU-hours."]}}